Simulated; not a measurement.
{"formula": "Ca2Ti7O16", "space_group": "R-3", "property": "infrared spectrum", "method": {"name": "r²SCAN, from the harmonic vibrations at Γ and the Born charges", "program": "dft", "known_error": "In our tests of r²SCAN on 200 measured infrared and Raman lines of 41 crystals, half of the frequencies were within 1.6% and nine in ten within 7%, soft ones worst, but no intensity was compared with a measurement."}, "notes": ["By symmetry, the optical modes are 12Ag + 12Eg, seen in Raman spectra alone; and 12Au + 12Eu, seen in infrared spectra alone.", "Only a few kinds of bond are examined in naming a mode's motion, so it may also stretch others.", "The lines are at their harmonic, transverse frequencies. Stability away from Γ wasn't calculated. Intensities are areas, averaged over directions and for a mole of the formula as it's written. A relative one has the largest as 100, and is null where symmetry forbids the line. Brackets give the direction of the field that is absorbed. Only the main shares of the kinetic energy are given.", "The remaining notes are on the crystal's structure and ground state.", "The gap in r²SCAN is typically 20 to 30% too narrow, by our tests."], "caution": "Some of these results are doubtful; see the notes after them.", "structure": {"cell": {"a": 6.033, "c": 24.752}, "sites": [["Ca", "6c", 0, 0, 0.3327], ["Ti", "3a", 0, 0, 0], ["Ti", "18f", 0.0006, 0.3767, 0.1157], ["O", "6c", 0, 0, 0.2341], ["O", "6c", 0, 0, 0.428], ["O", "18f", 0.0087, 0.7285, 0.9573], ["O", "18f", 0.0186, 0.7327, 0.1367]], "relaxed_in": "r²SCAN", "starting_structure": "a guess, made by putting other elements into another crystal's structure, and relaxing or resizing it with learned potentials"}, "values": {"infrared_active_lines": 24, "strongest_line_cm-1": 315, "its_intensity_km_per_mol": 5263, "total_intensity_km_per_mol": 41803, "highest_polar_longitudinal_frequency_cm-1": 779, "lines": [{"frequency_cm-1": 102, "symmetry": "Au (∥ c)", "relative_intensity": 63, "raman_active": false, "kinetic_energy": "Ti 66%, O 23%"}, {"frequency_cm-1": 127, "symmetry": "Eu (⊥ c)", "relative_intensity": 56, "raman_active": false, "kinetic_energy": "Ti 80%, O 17%"}, {"frequency_cm-1": 155, "symmetry": "Eu (⊥ c)", "relative_intensity": 9, "raman_active": false, "kinetic_energy": "Ca 54%, Ti 29%, O 17%"}, {"frequency_cm-1": 167, "symmetry": "Ag", "relative_intensity": null, "raman_active": true, "kinetic_energy": "O 44%, Ca 37%, Ti 19%"}, {"frequency_cm-1": 168, "symmetry": "Eg", "relative_intensity": null, "raman_active": true, "kinetic_energy": "Ti 76%, O 24%"}, {"frequency_cm-1": 199, "symmetry": "Au (∥ c)", "relative_intensity": 54, "raman_active": false, "kinetic_energy": "O 73%, Ti 27%"}, {"frequency_cm-1": 200, "symmetry": "Eg", "relative_intensity": null, "raman_active": true, "kinetic_energy": "Ti 48%, Ca 31%, O 21%"}, {"frequency_cm-1": 219, "symmetry": "Eg", "relative_intensity": null, "raman_active": true, "kinetic_energy": "O 47%, Ca 29%, Ti 24%"}, {"frequency_cm-1": 225, "symmetry": "Eu (⊥ c)", "relative_intensity": 12, "raman_active": false, "kinetic_energy": "O 52%, Ti 27%, Ca 21%"}, {"frequency_cm-1": 233, "symmetry": "Ag", "relative_intensity": null, "raman_active": true, "kinetic_energy": "Ca 51%, O 36%"}, {"frequency_cm-1": 242, "symmetry": "Ag", "relative_intensity": null, "raman_active": true, "kinetic_energy": "Ti 54%, O 46%"}, {"frequency_cm-1": 249, "symmetry": "Au (∥ c)", "relative_intensity": 20, "raman_active": false, "kinetic_energy": "Ca 54%, O 24%, Ti 22%"}, {"frequency_cm-1": 262, "symmetry": "Eg", "relative_intensity": null, "raman_active": true, "kinetic_energy": "O 41%, Ti 33%, Ca 25%"}, {"frequency_cm-1": 286, "symmetry": "Au (∥ c)", "relative_intensity": 26, "raman_active": false, "kinetic_energy": "O 69%, Ti 24%"}, {"frequency_cm-1": 287, "symmetry": "Ag", "relative_intensity": null, "raman_active": true, "kinetic_energy": "Ti 55%, O 41%"}, {"frequency_cm-1": 293, "symmetry": "Eu (⊥ c)", "relative_intensity": 48, "raman_active": false, "kinetic_energy": "O 74%, Ti 22%"}, {"frequency_cm-1": 307, "symmetry": "Au (∥ c)", "relative_intensity": 63, "raman_active": false, "kinetic_energy": "O 74%, Ti 16%"}, {"frequency_cm-1": 315, "symmetry": "Eu (⊥ c)", "relative_intensity": 100, "raman_active": false, "kinetic_energy": "O 58%, Ti 40%"}, {"frequency_cm-1": 317, "symmetry": "Eg", "relative_intensity": null, "raman_active": true, "kinetic_energy": "O 59%, Ti 30%"}, {"frequency_cm-1": 321, "symmetry": "Eu (⊥ c)", "relative_intensity": 92, "raman_active": false, "kinetic_energy": "O 69%, Ti 28%"}, {"frequency_cm-1": 341, "symmetry": "Ag", "relative_intensity": null, "raman_active": true, "kinetic_energy": "O 70%, Ti 25%"}, {"frequency_cm-1": 355, "symmetry": "Eg", "relative_intensity": null, "raman_active": true, "kinetic_energy": "O 71%, Ti 26%"}, {"frequency_cm-1": 364, "symmetry": "Au (∥ c)", "relative_intensity": 5, "raman_active": false, "kinetic_energy": "Ti 52%, O 48%"}, {"frequency_cm-1": 365, "symmetry": "Ag", "relative_intensity": null, "raman_active": true, "kinetic_energy": "O 69%, Ti 29%"}, {"frequency_cm-1": 379, "symmetry": "Au (∥ c)", "relative_intensity": 49, "raman_active": false, "kinetic_energy": "Ti 52%, O 44%"}, {"frequency_cm-1": 392, "symmetry": "Eu (⊥ c)", "relative_intensity": 60, "raman_active": false, "kinetic_energy": "O 59%, Ti 41%", "motion": "stretches Ti–O"}, {"frequency_cm-1": 393, "symmetry": "Ag", "relative_intensity": null, "raman_active": true, "kinetic_energy": "O 95%"}, {"frequency_cm-1": 401, "symmetry": "Eg", "relative_intensity": null, "raman_active": true, "kinetic_energy": "O 96%"}, {"frequency_cm-1": 433, "symmetry": "Au (∥ c)", "relative_intensity": 29, "raman_active": false, "kinetic_energy": "O 64%, Ti 36%"}, {"frequency_cm-1": 443, "symmetry": "Eu (⊥ c)", "relative_intensity": 17, "raman_active": false, "kinetic_energy": "Ti 53%, O 47%", "motion": "stretches Ti–O"}, {"frequency_cm-1": 444, "symmetry": "Eg", "relative_intensity": null, "raman_active": true, "kinetic_energy": "O 54%, Ti 45%", "motion": "stretches Ti–O"}, {"frequency_cm-1": 481, "symmetry": "Eu (⊥ c)", "relative_intensity": 37, "raman_active": false, "kinetic_energy": "O 85%, Ti 15%", "motion": "stretches Ti–O"}, {"frequency_cm-1": 483, "symmetry": "Eg", "relative_intensity": null, "raman_active": true, "kinetic_energy": "O 91%", "motion": "stretches Ti–O"}, {"frequency_cm-1": 491, "symmetry": "Ag", "relative_intensity": null, "raman_active": true, "kinetic_energy": "O 59%, Ti 41%"}, {"frequency_cm-1": 492, "symmetry": "Au (∥ c)", "relative_intensity": 4, "raman_active": false, "kinetic_energy": "O 92%"}, {"frequency_cm-1": 518, "symmetry": "Ag", "relative_intensity": null, "raman_active": true, "kinetic_energy": "O 87%"}, {"frequency_cm-1": 523, "symmetry": "Au (∥ c)", "relative_intensity": 0, "raman_active": false, "kinetic_energy": "O 71%, Ti 29%"}, {"frequency_cm-1": 542, "symmetry": "Au (∥ c)", "relative_intensity": 1, "raman_active": false, "kinetic_energy": "O 98%", "motion": "stretches Ti–O"}, {"frequency_cm-1": 546, "symmetry": "Eg", "relative_intensity": null, "raman_active": true, "kinetic_energy": "O 98%", "motion": "stretches Ti–O"}, {"frequency_cm-1": 547, "symmetry": "Eu (⊥ c)", "relative_intensity": 5, "raman_active": false, "kinetic_energy": "O 89%", "motion": "stretches Ti–O"}, {"frequency_cm-1": 560, "symmetry": "Ag", "relative_intensity": null, "raman_active": true, "kinetic_energy": "O 67%, Ti 33%"}, {"frequency_cm-1": 618, "symmetry": "Ag", "relative_intensity": null, "raman_active": true, "kinetic_energy": "O 97%", "motion": "stretches Ti–O"}, {"frequency_cm-1": 628, "symmetry": "Eg", "relative_intensity": null, "raman_active": true, "kinetic_energy": "O 97%", "motion": "stretches Ti–O"}, {"frequency_cm-1": 629, "symmetry": "Eu (⊥ c)", "relative_intensity": 39, "raman_active": false, "kinetic_energy": "O 96%", "motion": "stretches Ti–O"}, {"frequency_cm-1": 663, "symmetry": "Au (∥ c)", "relative_intensity": 3, "raman_active": false, "kinetic_energy": "O 81%, Ti 16%", "motion": "stretches Ti–O"}, {"frequency_cm-1": 734, "symmetry": "Eu (⊥ c)", "relative_intensity": 2, "raman_active": false, "kinetic_energy": "O 99%", "motion": "stretches Ti–O"}, {"frequency_cm-1": 756, "symmetry": "Eg", "relative_intensity": null, "raman_active": true, "kinetic_energy": "O 99%", "motion": "stretches Ti–O"}, {"frequency_cm-1": 808, "symmetry": "Ag", "relative_intensity": null, "raman_active": true, "kinetic_energy": "O 91%", "motion": "stretches Ti–O"}]}, "ground_state": {"method": "r²SCAN", "program": "dft", "energy_above_hull_meV_per_atom": 43, "magnetic_order": "none"}, "notes_on_the_results": {"notes": ["The second strongest line, at 321 cm⁻¹, is 92% as strong as the strongest, so a small error could make them change places.", "The Born charges, as means over directions and each element's atoms, are 2.48 for Ca, 5.63 for Ti and −2.77 for O. A line's dipole needn't follow from the mean Born charges, since their principal values run from 4.00 to 7.99 for Ti and from −5.49 to −1.62 for O."]}, "run_times": {"this_property": ["r²SCAN DFPT Γ-point phonons, permittivity and Born charges with their ground state (25 atoms, 49 k-points, further k-points of its own for the field's response): 45 s on 16 vCPUs (AMD EPYC)."]}}